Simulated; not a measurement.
{"property": "how strain changes a point defect's energies", "host": "cuprite Cu2O", "formula": "Cu2O", "defect": "N on a site of O paired with N on a site of O", "symbol": "N_O–N_O", "method": "Plane-wave PAW DFT, in a supercell of 120 sites with one k-point away from Γ, Gaussian smearing of 0.01 eV and no symmetry, at 0 K and without vibrations, dispersion or spin–orbit coupling. Each charge starts from its own lowest site, structure and spin, which a search of many sites, rebonded shapes and random moves had found in r²SCAN and HSE06, without strain and with an older build. HSE06 relaxed the atoms to 0.005 eV/Å without strain, and to 0.01 at each strain of the series. DD-r²SCAN and r²SCAN each moved the atoms again, without strain. Each method has its own lattice and elastic constants, and its cutoff's middle is 510 eV in HSE06, 570 eV in DD-r²SCAN and 570 eV in r²SCAN. DD-r²SCAN is a dielectric-dependent global hybrid on r²SCAN, whose 12.1% of exact exchange is the inverse of r²SCAN's optical permittivity. Each relaxed cell was searched for lower electronic states, with an open shell's net spin held. A strained one starts from the unstrained structure and magnetic order, so another form may come lower under strain. Dipoles come from the stress less the perfect supercell's, averaged over the defect's own symmetry. Charged formation energies have Kumagai and Oba's correction, with r²SCAN's static permittivity and its slope in the strain. Their dipoles take the band edge's own slope, in place of the program's estimated offset.", "known_error": "Against measurements, and as a share of their mean size, HSE06 missed the volumes of 12 dopants in Si, Ge, GaAs and diamond by 20% on average, the pressure shifts of 16 levels in Si, Ge, GaAs and InP by 19%, and the traceless dipoles of 6 defects in Si and diamond by 26%, with every clear sign right. Most of those levels' shifts are largely the band's own. No other host was checked, and so no oxide or nitride.", "definitions": "Strain and stress are positive in tension. The conventional cell's a lies along x and its b in the plane of x and y, and tensors are listed as xx, yy, zz, yz, xz and xy. The elastic dipole is minus the formation energy's slope in the strain, with the atoms' chemical potentials fixed. The relaxation volume is that energy's slope in the pressure, where 1 Å³ is 6.24 meV/GPa. It's the crystal's change of volume at a fixed number of sites. An atom's listed neighbours are only its nearest, and may leave out bonds that are over about a tenth longer. A charged defect's values depend on where its electrons go, and have the Fermi level tied to the valence band's top unless they name the conduction band. Where a strain splits either edge, dipoles and slopes take its mean, while the series takes the highest valence state and the lowest conduction one. Under biaxial strain the crystal is a film on the named plane with a free face, and under uniaxial stress a bar along the named direction with free sides, both by linear elasticity. Slopes are for the printed orientation under each equivalent plane or direction. The series takes at each sign the one that lowers the energy most, as if the defect could turn. Each charge is oriented and turned by itself, so the difference of two charges' printed slopes needn't be a level's. The values hold only for the printed form and its copies under the host's symmetry. Any form on an unlike site or along an unlike bond wasn't strained, though it can lie close in energy and have slopes of the other sign.", "notes": ["At the charge +1: Another spin lay close in the search, so the spin is uncertain.", "At the charge 0: Another spin lay close in the search, so the spin is uncertain.", "By the search it can also take the charge -2, at which it wasn't strained.", "All the methods share a supercell and k-point that needn't have the host's symmetry. Where an unpaired electron has nearly equal orbitals to choose from, that can pick one or turn the dipole."], "host_crystal": {"space_group": "Pn-3m", "a_b_c_Å": {"HSE06": [4.282, 4.282, 4.282], "DD-r²SCAN": [4.249, 4.249, 4.249], "r²SCAN": [4.247, 4.247, 4.247]}, "volume_per_atom_Å3": {"HSE06": 13.08, "DD-r²SCAN": 12.78, "r²SCAN": 12.77}, "bulk_modulus_GPa": {"HSE06": 114, "DD-r²SCAN": 126, "r²SCAN": 128}, "elastic_constants_in_HSE06_GPa": {"C11": 127, "C12": 108, "C44": 13}, "band_gap_eV": {"HSE06": 1.97, "DD-r²SCAN": 1.83, "r²SCAN": 0.79}, "gap_under_pressure_meV_per_GPa": {"HSE06": 23.9, "DD-r²SCAN": 20.7, "r²SCAN": 18.2}, "dipole_to_add_per_unit_charge_for_the_conduction_band_in_HSE06_eV": [2.7, 2.7, 2.7, 0.0, 0.0, 0.0]}, "states": [{"charge": 1, "net_spin_μB": 3, "structure_in_HSE06": {"point_group_within_0.04_Å": "2", "in_words": "One N has 4 Cu at 1.81 to 1.82 Å, and lies on a site of O, which in the perfect crystal has 4 neighbours at a mean 1.85 Å. A second has the same distances. The largest moments, in μB, are 0.28 on Cu, 0.27 on Cu, 0.21 on N and 0.21 on N.", "nearest_atoms_Å": ["N 2.08 0.00 0.00", "N -2.08 0.00 0.00", "Cu -1.01 -1.03 -1.03", "Cu 1.02 -1.04 1.03", "Cu 1.02 1.04 -1.03", "Cu -1.01 1.03 1.03", "Cu 3.14 1.04 1.05", "Cu 3.14 -1.04 -1.05", "Cu -3.13 -1.06 1.05", "Cu -3.13 1.06 -1.05"]}, "Bader_charges_and_volumes_in_HSE06": "N -1.19 e and 11.3 Å³; N -1.19 e and 11.3 Å³; the perfect host's Cu +0.58 e and 14.2 Å³; the perfect host's O -1.16 e and 10.9 Å³", "elastic_dipole_eV": {"HSE06": [-2.4, -0.4, -4.0, 0.6, 0.0, 0.0], "DD-r²SCAN": [-2.3, -0.2, -3.8, 0.7, 0.0, 0.0], "r²SCAN": [-2.4, -0.2, -3.6, 0.7, 0.0, 0.0]}, "relaxation_volume_Å3": {"HSE06": -3.2, "DD-r²SCAN": -2.7, "r²SCAN": -2.5}, "relaxation_volume_with_the_Fermi_level_at_the_conduction_band_Å3": {"HSE06": 0.6, "DD-r²SCAN": 0.6, "r²SCAN": 0.4}, "slopes_of_the_formation_energy": {"meV_per_%_of_biaxial_strain": {"(0 0 1)": {"HSE06": -41, "DD-r²SCAN": -42, "r²SCAN": -37}, "(0 1 0)": {"HSE06": 58, "DD-r²SCAN": 58, "r²SCAN": 56}, "(1 0 0)": {"HSE06": 3, "DD-r²SCAN": 0, "r²SCAN": -4}}, "meV_per_%_of_strain_under_uniaxial_stress": {"[1 1 0], [1 -1 0]": {"HSE06": -14, "DD-r²SCAN": -12, "r²SCAN": -8}, "[1 0 1], [1 0 -1]": {"HSE06": 20, "DD-r²SCAN": 16, "r²SCAN": 12}, "[0 1 1]": {"HSE06": -7, "DD-r²SCAN": -10, "r²SCAN": -12}, "[0 1 -1]": {"HSE06": 8, "DD-r²SCAN": 10, "r²SCAN": 11}}}}, {"charge": 0, "net_spin_μB": 2, "structure_in_HSE06": {"point_group_within_0.04_Å": "2", "in_words": "One N has 4 Cu at 1.81 to 1.82 Å, and lies on a site of O, which in the perfect crystal has 4 neighbours at a mean 1.85 Å. A second has the same distances. The largest moments, in μB, are 0.28 on Cu, 0.28 on Cu, 0.20 on N and 0.15 on Cu.", "nearest_atoms_Å": ["N 2.09 0.00 0.00", "N -2.09 0.00 0.00", "Cu 1.02 -1.04 1.03", "Cu 1.02 1.04 -1.03", "Cu -1.00 1.02 1.03", "Cu -1.00 -1.02 -1.03", "Cu 3.12 1.06 1.06", "Cu 3.12 -1.06 -1.06", "Cu -3.14 -1.06 1.04", "Cu -3.14 1.06 -1.05"]}, "Bader_charges_and_volumes_in_HSE06": "N -1.22 e and 11.5 Å³; N -1.20 e and 11.4 Å³", "elastic_dipole_eV": {"HSE06": [-3.2, -1.2, -2.9, 0.2, 0.0, 0.0], "DD-r²SCAN": [-2.9, -0.9, -2.7, 0.3, 0.0, 0.0], "r²SCAN": [-2.8, -0.6, -2.8, 0.5, 0.0, 0.0]}, "relaxation_volume_Å3": {"HSE06": -3.4, "DD-r²SCAN": -2.8, "r²SCAN": -2.6}, "slopes_of_the_formation_energy": {"meV_per_%_of_biaxial_strain": {"(0 0 1)": {"HSE06": -4, "DD-r²SCAN": -10, "r²SCAN": -16}, "(0 1 0)": {"HSE06": 40, "DD-r²SCAN": 41, "r²SCAN": 47}, "(1 0 0)": {"HSE06": -14, "DD-r²SCAN": -15, "r²SCAN": -15}}, "meV_per_%_of_strain_under_uniaxial_stress": {"[1 1 0], [1 -1 0]": {"HSE06": -1, "DD-r²SCAN": -3, "r²SCAN": -3}, "[1 0 1], [1 0 -1]": {"HSE06": 14, "DD-r²SCAN": 12, "r²SCAN": 10}, "[0 1 1]": {"HSE06": -7, "DD-r²SCAN": -8, "r²SCAN": -11}, "[0 1 -1]": {"HSE06": -3, "DD-r²SCAN": 0, "r²SCAN": 5}}}}, {"charge": -1, "net_spin_μB": 1, "structure_in_HSE06": {"point_group_within_0.04_Å": "-42m", "in_words": "One N has 4 Cu at 1.81 to 1.83 Å, and lies on a site of O, which in the perfect crystal has 4 neighbours at a mean 1.85 Å. A second has the same distances. The largest moments, in μB, are 0.17 on Cu, 0.17 on Cu, 0.13 on Cu and 0.13 on Cu.", "nearest_atoms_Å": ["N 0.00 -2.06 -0.01", "N 0.00 2.06 0.01", "Cu 1.03 0.98 -1.02", "Cu -1.04 0.99 1.05", "Cu 1.03 -0.98 1.02", "Cu -1.04 -0.99 -1.05", "Cu 1.05 3.12 1.06", "Cu -1.05 3.11 -1.06", "Cu 1.05 -3.12 -1.06", "Cu -1.05 -3.11 1.05"]}, "Bader_charges_and_volumes_in_HSE06": "N -1.23 e and 11.5 Å³; N -1.23 e and 11.5 Å³", "elastic_dipole_eV": {"HSE06": [-2.4, -4.1, -2.4, 0.0, 0.0, 0.0], "DD-r²SCAN": [-2.1, -3.6, -2.1, 0.0, 0.0, 0.0], "r²SCAN": [-1.9, -3.1, -1.9, 0.1, 0.0, 0.0]}, "relaxation_volume_Å3": {"HSE06": -4.2, "DD-r²SCAN": -3.3, "r²SCAN": -2.9}, "relaxation_volume_with_the_Fermi_level_at_the_conduction_band_Å3": {"HSE06": -8.0, "DD-r²SCAN": -6.6, "r²SCAN": -5.8}, "slopes_of_the_formation_energy": {"meV_per_%_of_biaxial_strain": {"(0 0 1), (1 0 0)": {"HSE06": 24, "DD-r²SCAN": 20, "r²SCAN": 17}, "(0 1 0)": {"HSE06": -21, "DD-r²SCAN": -21, "r²SCAN": -16}}, "meV_per_%_of_strain_under_uniaxial_stress": {"[1 1 0], [1 -1 0], [0 1 1], [0 1 -1]": {"HSE06": 8, "DD-r²SCAN": 6, "r²SCAN": 3}, "[1 0 1], [1 0 -1]": {"HSE06": -7, "DD-r²SCAN": -6, "r²SCAN": -3}}}}], "levels": [{"transition": "(+1/0)", "notes": ["In r²SCAN it lies outside the gap."], "above_the_valence_band_eV": {"HSE06": 0.1, "DD-r²SCAN": 0.11, "r²SCAN": -0.17}, "growth_of_its_distance_from_the_valence_band_meV_per_GPa": {"HSE06": -1, "DD-r²SCAN": -1, "r²SCAN": 0}, "growth_of_its_distance_from_the_conduction_band_meV_per_GPa": {"HSE06": 25, "DD-r²SCAN": 21, "r²SCAN": 18}}, {"transition": "(0/-1)", "above_the_valence_band_eV": {"HSE06": 0.54, "DD-r²SCAN": 0.51, "r²SCAN": 0.26}, "growth_of_its_distance_from_the_valence_band_meV_per_GPa": {"HSE06": -5, "DD-r²SCAN": -3, "r²SCAN": -2}, "growth_of_its_distance_from_the_conduction_band_meV_per_GPa": {"HSE06": 28, "DD-r²SCAN": 24, "r²SCAN": 20}}], "agreement_of_the_methods": "Each of the defect's volumes and slopes has 3 methods. Of the 21 that aren't close to zero, they agree on every sign, and their range is a median 29% of the largest size. They agree on the order of the charges' volumes.", "series_in_HSE06": {"hydrostatic_pressure": {"volume_change_%": [-1.5, 0.0, 1.5], "pressure_GPa": [1.77, 0.0, -1.64], "band_gap_eV": [2.007, 1.966, 1.925], "charge_+1": {"change_in_formation_energy_meV": [-35, 0, 35], "the_same_at_the_conduction_band_meV": [7, 0, -6], "mean_distance_from_N_to_its_4_nearest_Cu_Å": [1.808, 1.816, 1.824]}, "charge_0": {"change_in_formation_energy_meV": [-37, 0, 36], "mean_distance_from_N_to_its_4_nearest_Cu_Å": [1.81, 1.817, 1.826]}, "charge_-1": {"change_in_formation_energy_meV": [-43, 0, 43], "mean_distance_from_N_to_its_4_nearest_Cu_Å": [1.812, 1.819, 1.827]}, "(+1/0)_above_the_valence_band_eV": [0.098, 0.1, 0.102], "(0/-1)_above_the_valence_band_eV": [0.532, 0.538, 0.545]}, "biaxial_strain_on_(0 0 1)_unless_another_is_named": {"strain_%": [-2.0, -1.0, 0.0, 1.0, 2.0], "stress_GPa": [-1.04, -0.52, 0.0, 0.51, 1.02], "volume_change_per_unit_strain": 0.3, "band_gap_eV": [1.921, 1.945, 1.966, 1.904, 1.847], "rise_of_the_valence_top_beyond_its_mean_slope_meV": [54, 27, 0, 51, 96], "charge_+1": {"plane": ["(0 1 0)", "(0 1 0)", null, "(0 0 1)", "(0 0 1)"], "change_in_formation_energy_meV": [-68, -34, 0, 11, 19], "the_same_at_the_conduction_band_meV": [-113, -54, 0, -50, -100], "mean_distance_from_N_to_its_4_nearest_Cu_Å": [1.813, 1.815, 1.816, 1.818, 1.82]}, "charge_0": {"plane": ["(0 1 0)", "(0 1 0)", null, "(1 0 0)", "(1 0 0)"], "change_in_formation_energy_meV": [-83, -41, 0, -14, -27], "mean_distance_from_N_to_its_4_nearest_Cu_Å": [1.815, 1.816, 1.817, 1.819, 1.821]}, "charge_-1": {"plane": ["(0 0 1)", "(0 0 1)", null, "(0 1 0)", "(0 1 0)"], "change_in_formation_energy_meV": [-103, -51, 0, -73, -139], "mean_distance_from_N_to_its_4_nearest_Cu_Å": [1.816, 1.818, 1.819, 1.821, 1.822]}, "(+1/0)_above_the_valence_band_eV": [0.085, 0.093, 0.1, 0.075, 0.054], "(0/-1)_above_the_valence_band_eV": [0.518, 0.528, 0.538, 0.48, 0.427]}, "uniaxial_stress_along_[1 1 0]_unless_another_is_named": {"strain_%": [-1.0, 0.0, 1.0], "stress_GPa": [-0.35, 0.0, 0.35], "volume_change_per_unit_strain": 0.1, "band_gap_eV": [1.945, 1.966, 1.945], "rise_of_the_valence_top_beyond_its_mean_slope_meV": [23, 0, 17], "charge_+1": {"direction": ["[1 0 1]", null, "[1 1 0]"], "change_in_formation_energy_meV": [2, 0, 4], "the_same_at_the_conduction_band_meV": [-19, 0, -17], "mean_distance_from_N_to_its_4_nearest_Cu_Å": [1.816, 1.816, 1.817]}, "charge_0": {"direction": ["[1 0 1]", null, "[0 1 1]"], "change_in_formation_energy_meV": [-14, 0, -7], "mean_distance_from_N_to_its_4_nearest_Cu_Å": [1.817, 1.817, 1.818]}, "charge_-1": {"direction": ["[1 1 0]", null, "[1 0 1]"], "change_in_formation_energy_meV": [-31, 0, -24], "mean_distance_from_N_to_its_4_nearest_Cu_Å": [1.819, 1.819, 1.82]}, "(+1/0)_above_the_valence_band_eV": [0.084, 0.1, 0.09], "(0/-1)_above_the_valence_band_eV": [0.521, 0.538, 0.521]}}, "run_times": ["HSE06 relaxation and search for lower states of the perfect supercell, in the DFT code (120 atoms): 37 s on one H200.", "HSE06 relaxation and search for lower states, in the DFT code, 3 runs (120 atoms): 61 to 75 s each on one H100.", "HSE06 relaxations and searches for lower states under strain of the perfect supercell, in the DFT code, 6 runs (120 atoms): 62 to 123 s each on one H200.", "HSE06 relaxations and searches for lower states under strain of the perfect supercell, in the DFT code (120 atoms): 118 s on one H100.", "HSE06 relaxations and searches for lower states under strain, in the DFT code, 3 runs (120 atoms): 227 to 272 s each on one H100.", "DD-r²SCAN relaxation and search for lower states of the perfect supercell, in the DFT code (120 atoms): 50 s on one H100.", "DD-r²SCAN relaxation and search for lower states, in the DFT code, 3 runs (120 atoms): 76 to 93 s each on one H100.", "r²SCAN relaxation and search for lower states of the perfect supercell, in the DFT code (120 atoms): 319 s on 8 vCPUs (AMD EPYC).", "r²SCAN relaxation and search for lower states, in the DFT code, 3 runs (120 atoms): 1,079 to 1,357 s each on 8 vCPUs (AMD EPYC 9755)."]}